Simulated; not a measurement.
{"material": "amorphous As₂₇Ge₁₂Sb₅Se₅₆", "family": "chalcogenide glasses", "design": {"Ge": 12, "As": 27, "Sb": 5, "Si": 0, "Ga": 0, "chalcogens": {"Se": 100}}, "nominal_atomic_percent": {"As": 27, "Ge": 12, "Sb": 5, "Se": 56.0}, "method": "One small cell of this glass, which a learned potential quenched from the melt. r²SCAN-D3 in the DFT code relaxed the atoms without spin, in a cell whose volume the potential had set, and HSE06 was run on the result. A gap lies between a cell's highest filled and lowest empty levels at Γ. The gap without tail states leaves about four orbitals per hundred atoms out of each band. The formation energy is from the elements' crystals, with no correction. The quench is many orders of magnitude faster than any real melt's, and the glass has no hydrogen or pores, so a deposited film may be denser or lighter. This composition may crystallise or unmix when it is really melted. In tests r²SCAN-D3 lowered the potential's resting cells by 20 to 75 meV/atom, so the potential's structures are approximate.", "check_against_measurements": "None of these values has been checked against measurements.", "atoms_in_the_cell": {"As": 22, "Ge": 9, "Sb": 4, "Se": 45}, "shows_crystalline_order": false, "formation_energy_ev_per_atom": -0.09, "r2scan_gap_ev": 0.812, "r2scan_gap_without_tail_states_ev": 1.582, "hse06_gap_ev": 1.296, "hse06_gap_without_tail_states_ev": 2.082, "relaxation": {"converged": true, "steps": 18, "energy_change_ev": -1.63, "largest_force_left_ev_per_angstrom": 0.042}, "structure_from_the_learned_potential": {"cubic_cell_side_angstrom": 13.517, "positions_angstrom": {"As": [[9.025, 3.189, 5.634], [10.768, 8.177, 12.652], [3.242, 3.384, 10.776], [11.736, 10.535, 10.697], [10.187, 6.414, 10.893], [10.1, 1.293, 0.173], [12.444, 10.296, 7.299], [2.327, 13.158, 3.843], [5.703, 2.503, 5.476], [6.852, 4.209, 1.06], [9.487, 7.94, 4.896], [5.286, 10.216, 9.726], [0.425, 9.984, 0.117], [4.03, 13.328, 11.107], [3.783, 2.307, 1.414], [13.17, 7.493, 12.729], [5.893, 7.022, 2.719], [0.251, 1.987, 10.262], [13.11, 4.435, 10.112], [9.846, 7.399, 1.323], [9.33, 10.239, 3.903], [6.648, 10.679, 11.781]], "Ge": [[11.767, 12.415, 12.309], [7.201, 4.341, 8.406], [11.904, 0.185, 5.712], [10.306, 2.851, 7.763], [3.651, 8.764, 12.754], [11.529, 2.195, 3.393], [2.481, 7.747, 10.034], [11.978, 7.989, 2.422], [1.753, 7.233, 7.106]], "Sb": [[3.026, 1.84, 5.277], [2.333, 6.894, 3.919], [6.175, 12.655, 3.977], [9.778, 10.94, 7.328]], "Se": [[10.212, 12.423, 0.583], [8.641, 2.791, 9.463], [11.099, 0.599, 7.918], [7.644, 5.384, 2.999], [8.262, 5.29, 6.521], [9.32, 8.391, 7.236], [6.08, 2.196, 2.198], [12.189, 2.153, 1.131], [9.527, 10.972, 9.935], [3.845, 7.03, 8.259], [3.91, 11.742, 4.915], [0.493, 12.477, 13.022], [2.22, 2.262, 8.886], [2.571, 9.609, 1.163], [2.881, 6.61, 12.053], [11.888, 7.683, 4.768], [13.18, 11.678, 9.118], [5.141, 3.38, 7.664], [8.036, 5.765, 11.738], [10.949, 0.945, 11.415], [3.357, 13.447, 1.695], [10.571, 4.235, 4.095], [4.849, 5.584, 1.076], [13.304, 1.952, 4.994], [5.144, 1.961, 11.25], [7.134, 10.393, 4.855], [13.367, 6.402, 1.325], [12.738, 10.208, 2.167], [5.34, 12.336, 12.887], [6.702, 0.445, 6.164], [10.182, 0.34, 4.055], [0.347, 7.632, 9.005], [8.672, 9.46, 1.692], [12.006, 4.512, 7.947], [5.983, 8.764, 13.093], [1.32, 5.337, 5.775], [1.517, 2.503, 12.256], [11.333, 4.478, 11.755], [4.766, 6.54, 4.781], [6.604, 6.151, 9.894], [5.202, 12.519, 9.157], [2.996, 10.076, 10.762], [1.849, 8.942, 5.476], [13.088, 11.665, 5.431], [2.553, 3.325, 3.215]]}}, "structure_relaxed_by_dft": {"cubic_cell_side_angstrom": 13.517, "positions_angstrom": {"As": [[8.826, 3.15, 5.594], [10.878, 8.038, 12.813], [3.092, 3.308, 10.566], [11.62, 10.585, 10.697], [10.279, 6.362, 11.01], [10.003, 1.121, 0.323], [12.566, 10.502, 7.38], [2.377, 13.321, 3.433], [5.615, 2.594, 5.289], [6.816, 4.603, 1.167], [9.396, 7.939, 5.124], [5.577, 10.48, 9.799], [0.434, 9.368, 13.426], [4.483, 13.425, 11.48], [3.794, 2.588, 1.2], [13.159, 7.005, 13.064], [5.601, 7.221, 3.015], [0.112, 1.768, 10.449], [13.016, 4.2, 10.023], [9.866, 7.268, 1.421], [9.066, 10.163, 4.045], [7.029, 10.684, 11.852]], "Ge": [[11.891, 12.401, 12.42], [7.075, 4.148, 8.383], [12.057, 0.377, 5.842], [10.242, 2.815, 7.648], [3.849, 8.639, 12.739], [11.387, 2.224, 3.432], [2.747, 7.883, 9.82], [11.945, 7.875, 2.582], [1.802, 7.349, 6.966]], "Sb": [[2.993, 1.887, 5.08], [2.262, 6.432, 3.931], [6.088, 12.45, 3.702], [9.898, 11.102, 7.29]], "Se": [[10.177, 12.277, 0.64], [8.494, 2.475, 9.254], [11.347, 0.72, 8.058], [7.51, 5.756, 3.157], [8.161, 5.257, 6.599], [9.338, 8.552, 7.43], [6.056, 2.436, 2.009], [12.117, 2.014, 1.246], [9.528, 11.476, 9.775], [4.028, 7.42, 7.923], [3.724, 11.478, 4.106], [0.518, 12.659, 13.049], [2.095, 1.84, 8.971], [2.582, 9.233, 1.081], [3.01, 6.627, 11.782], [11.803, 7.997, 4.945], [13.272, 11.69, 9.355], [5.007, 3.256, 7.581], [8.104, 5.555, 11.707], [10.885, 0.98, 11.616], [3.586, 0.207, 1.391], [10.159, 4.207, 3.874], [4.755, 5.869, 1.13], [13.182, 2.263, 4.988], [5.144, 2.209, 11.356], [6.836, 10.281, 4.928], [13.145, 6.011, 1.712], [12.866, 9.974, 1.921], [6.442, 12.797, 12.774], [6.264, 0.31, 5.892], [10.187, 0.359, 4.329], [0.569, 7.823, 8.964], [8.595, 9.289, 1.819], [11.754, 4.605, 8.016], [6.156, 8.791, 13.051], [1.224, 5.274, 6.033], [1.445, 2.741, 12.256], [11.322, 4.338, 11.756], [4.645, 6.131, 4.925], [6.599, 5.927, 9.956], [5.308, 12.744, 9.288], [3.305, 10.12, 10.82], [1.671, 8.77, 5.117], [13.418, 11.982, 5.689], [2.366, 3.316, 3.02]]}}, "run_times": ["a learned potential's quench at 0.5 K/ps in LAMMPS, 4 melts to a run, 4 runs (400 atoms): 8,102 to 8,425 s each on 4 vCPUs (AMD EPYC).", "a learned potential's quench of 6 small cells in LAMMPS (82 atoms): 215 s on 4 vCPUs (AMD EPYC).", "r²SCAN-D3 relaxation, 6 runs (80 to 82 atoms): 113 to 805 s each on 16 vCPUs (AMD EPYC, Intel Xeon).", "r²SCAN-D3 single point, 6 runs (80 to 82 atoms): 13 to 31 s each on 16 vCPUs (AMD EPYC, Intel Xeon).", "HSE06 single point, 6 runs (80 to 82 atoms): 32 to 91 s each on 16 vCPUs (AMD EPYC, Intel Xeon)."]}